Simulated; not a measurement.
{"formula": "Bi2(CO3)3", "space_group": "I2_13", "property": "lattice thermal conductivity", "of": {"temperature_K": 300}, "method": {"name": "harmonic phonons by finite displacements in r²SCAN", "program": "Our DFT code for the forces and phonopy 4.13 for the interpolation, with our own scripts for the force constants and sums", "known_error": "In our tests of r²SCAN, 11 of 136 crystals with a measured structure had an imaginary mode, and in 7 crystals whose lowest mode was at 20i to 73i cm⁻¹, VASP's lay within 9 cm⁻¹ of it."}, "notes": ["The vibrations are calculated without spin–orbit coupling, which can shift them with such heavy atoms.", "The remaining notes are on the crystal's structure and ground state.", "With spin–orbit coupling a gap in r²SCAN is usually too narrow, so it needn't be nearer the real one than the gap without."], "caution": "Some of these results are doubtful; see the notes after them.", "structure": {"cell": {"a": 9.42}, "sites": [["Bi", "8a", 0.0311, 0.0311, 0.0311], ["C", "12b", 0.3332, 0, 0.25], ["O", "12b", 0.4684, 0, 0.25], ["O", "24c", 0.0006, 0.1307, 0.2668]], "relaxed_in": "r²SCAN", "starting_structure": "a guess, made by putting other elements into another crystal's structure, and relaxing or resizing it with learned potentials"}, "values": {"conductivity_W_per_m_K": null}, "ground_state": {"method": "r²SCAN", "program": "our DFT code", "energy_above_hull_meV_per_atom": 0, "magnetic_order": "none"}, "notes_on_the_results": {"notes": ["No conductivity was calculated, since the Boltzmann equation needs every phonon to be real.", "There are imaginary modes at 1 of the 3 wavevectors that were calculated. The lowest calculated mode is 55i cm⁻¹ at H. It has 78% of its kinetic energy on O and 14% on Bi. O moves furthest. So the crystal would distort at 0 K, unless zero-point motion prevents it. Heat can make such a structure stable, which harmonic phonons can't show.", "The remaining notes are on the crystal's structure and ground state.", "Without spin–orbit coupling, a wide gap in r²SCAN of an oxide of Bi is typically within about 10% of the measured edge of absorption."]}, "run_times": {"this_property": ["Our DFT code, r²SCAN single point (28 atoms, 32 k-points): 15 s on 4 vCPUs (AMD EPYC).", "Our DFT code, r²SCAN single point, 66 runs: from 9 s (28 atoms, 32 k-points) to 37 s (56 atoms, 16 k-points) on 16 vCPUs (AMD EPYC), summing to 27 min.", "Our DFT code, r²SCAN DFPT permittivity and Born charges with their ground state (28 atoms, 3×3×3 k-mesh, further k-points of its own for the field's response): 26 s on 16 vCPUs (AMD EPYC).", "phonopy, phonon spectrum and thermal properties from given force constants (28 atoms): 3 s on 4 vCPUs (AMD EPYC).", "phonopy, phonon density of states from given force constants (28 atoms): 2 s on 4 vCPUs (AMD EPYC).", "Together these used 7.4 vCPU-hours."]}}